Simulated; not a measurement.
{"material": "P-4m2 Ga₂AsP(112) [zincblende (110)] on R3m MoS₂(0001)", "family": "junctions of semiconductors and insulators", "design": {"substrate": "MoS2 R3m", "film": "Ga2AsP", "fit": 1}, "method": "One abrupt interface between two stoichiometric slabs in vacuum, at 0 K, with the film strained to the substrate. Indices are on the axes of each space group's standard setting. Each crystal was relaxed beforehand in r²SCAN+rVV10 in VASP. The learned potential PET-MAD ranked its faces and endings, and with D3 chose the arrangement, and but for magnetic metals and some other magnets set the film's thinning and inner displacements and each slab's far face, which DFT holds as they are. r²SCAN+rVV10 in our DFT code (PAW, 480 eV, dipole correction) relaxed up to 6 Å on each side of the interface, and the same atoms of each slab alone, for up to three pairs of endings. The values are those of the pair with the highest work of separation less the cost of its two cuts, which is the potential's less what the bare slabs gain in DFT. Band edges are those of the unstrained bulk crystals in HSE06, plus any spin–orbit shift from r²SCAN in VASP, lined up by the atoms' potentials in each slab's middle, and followed to the interface along any field there.", "check_against_measurements": {"summary": "The valence offsets were compared with published measurements on 103 pairs, whatever face was measured, and the conduction offsets on 40, many of them derived from measured gaps. They were 0.91 and 0.93 eV off (root mean square). Half of the valence offsets were within 0.38 eV, but 19 missed by over 1 eV, and the worst by 3.9 eV. Sorted afterwards, those with a face that is said to be made neutral by a partly filled plane, or with a warning of a field, did no better than predicting no change, and those with a gap of over 6 eV were about 1.2 eV off. The work and the dipole are unchecked. About a fifth of the library was added after this comparison: most of its magnets, ordered alloys and semimetals, every crystal of over 24 atoms, and those with Pr, Nd or a noble gas.", "properties": {"valence offset": {"bar": "missed, with a mean error in a change of 0.92 eV, against a bar of 0.35 and 1.76 for predicting no change", "least_change_taken_as_resolved": "0.95 eV"}, "conduction offset": {"bar": "missed, with a mean error in a change of 0.70 eV, against a bar of 0.35 and 1.42 for predicting no change", "least_change_taken_as_resolved": "0.95 eV"}}}, "known_limit": "Our DFT code often warns that a k-mesh, which is shifted off Γ, lacks the crystal's symmetry. For 107 bulk crystals with that warning, the HSE06 gaps were within 0.1 eV of VASP's. Its effect on the slabs is untested.", "warnings": ["Ga₂AsP is a small ordered cell, which stands for a crystal whose mixed atoms are usually disordered. Its gap and band edges may differ from a random one's by a few tenths of an eV.", "Nothing tests how far the two crystals would react in time, or whether this interface could be grown. Other faces, endings or oxygen contents can give very different values."], "substrate": {"formula": "MoS2", "space_group": "R3m", "lattice_lengths_A": [3.178, 3.178, 18.608], "face": "(0001)", "cells_in_the_ending": 1, "outer_planes_before_relaxing": "S, Mo at 1.6 Å", "on_the_relaxed_bare_face": "each element's outermost atom lies at a depth of 0.0 Å for S and 1.6 Å for Mo", "hse06_gap_eV": 1.41, "r2scan_rvv10_gap_without_spin_orbit_coupling_eV": 1.02, "spin_orbit_coupling_included": true, "bare_ionisation_energy_eV": 5.74, "bare_electron_affinity_eV": 4.33}, "film": {"formula": "Ga2AsP", "space_group": "P-4m2", "lattice_lengths_A": [3.912, 3.912, 5.561], "face": "(112)", "cells_in_the_ending": 1, "outer_planes_before_relaxing": "Ga₂AsP, Ga₂AsP at 2.0 Å", "on_the_relaxed_bare_face": "each element's outermost atom lies at a depth of 0.0 Å for As, 0.1 Å for P and 0.7 Å for Ga", "note": "The lattice lengths are the unstrained crystal's, and the bare levels the strained film's.", "hse06_gap_eV": 1.76, "r2scan_rvv10_gap_without_spin_orbit_coupling_eV": 1.45, "spin_orbit_coupling_included": true, "bare_ionisation_energy_eV": 5.39, "bare_electron_affinity_eV": 3.63}, "fit": "2 cells of Ga₂AsP(112) on 10 of MoS₂(0001), with [1-10] along [10-10], in 87.4 Å² and 216 atoms; the film is strained by +1.3% and −0.5% in the plane and +0.1% along its normal", "values": {"valence_offset_eV": 0.23, "conduction_offset_eV": 0.58, "work_of_separation_J_per_m2": 0.26, "shortest_distance_across_A": 3.36, "interface_dipole_eV": -0.11, "alignment": "staggered (type II), with the lower conduction edge in MoS₂ and the higher valence edge in Ga₂AsP"}, "standard_errors": {}, "definitions": {"valence_offset_eV": "The film's valence edge less the substrate's.", "conduction_offset_eV": "The film's conduction edge less the substrate's.", "work_of_separation_J_per_m2": "The energy to part the interface into two relaxed slabs, with the film still strained.", "shortest_distance_across_A": "The shortest distance between an atom of the substrate and one of the film.", "interface_dipole_eV": "How far joining raises the film's levels against the substrate's, from where a common vacuum level puts them."}, "search": ["the learned potential PET-MAD, with D3's dispersion, relaxed 32 placings, and has a work of separation of 0.27 J/m² for this one", "MoS₂ ends, before relaxing and in one cell of its face, in S, Mo at 1.6 Å", "Ga₂AsP ends, before relaxing and in one cell of its face, in Ga₂AsP, Ga₂AsP at 2.0 Å", "Ga₂AsP's indices are on its ordered cell's axes, and its (112) is the (110) face of its parent zincblende"], "other_endings": [], "bonding": "shortest distance across 3.36 Å (As–S, the film's atom first); contacts within 1.17 times their covalent radii and 0.7 Å of both atoms' shortest: none", "structure": {"cell_A": [[0.0, 5.504, 0.0], [-15.888, 0.0, 0.0], [0.0, 0.0, 60.48]], "symbols": "S Mo S S Mo S S Mo S S Mo S S Mo S S Mo S S Mo S S Mo S S Mo S S Mo S S Mo S S Mo S S Mo S S Mo S S Mo S S Mo S S Mo S S Mo S S Mo S S Mo S S Mo S S Mo S S Mo S S Mo S S Mo S S Mo S S Mo S S Mo S S Mo S S Mo S S Mo S S Mo S S Mo S S Mo S S Mo S S Mo S S Mo S S Mo S S Mo S S Mo S Ga As P Ga Ga As P Ga Ga As P Ga Ga As P Ga Ga As P Ga Ga As P Ga Ga As P Ga Ga As P Ga Ga As P Ga Ga As P Ga Ga As P Ga Ga As P Ga Ga As P Ga Ga As P Ga Ga As P Ga Ga As P Ga Ga As P Ga Ga As P Ga Ga As P Ga Ga As P Ga Ga As P Ga Ga As P Ga Ga As P Ga Ga As P Ga", "substrate_atoms": 120, "positions_from_the_learned_potential_A": [[-11.12, 0.93, 6.86], [-11.12, 2.76, 8.42], [-11.12, 0.93, 9.97], [-12.71, 0.0, 13.01], [-12.71, 1.83, 14.56], [-12.71, 0.0, 16.12], [-12.71, 1.83, 19.21], [-11.12, 0.92, 20.76], [-12.71, 1.83, 22.32], [-11.11, 0.9, 25.35], [-11.11, 2.73, 26.9], [-11.11, 0.91, 28.46], [-12.71, 3.68, 6.86], [-12.71, 0.01, 8.42], [-12.71, 3.68, 9.97], [-14.3, 2.75, 13.01], [-14.3, 4.59, 14.56], [-14.3, 2.75, 16.12], [-14.3, 4.59, 19.21], [-12.71, 3.67, 20.76], [-14.3, 4.59, 22.32], [-12.7, 3.66, 25.35], [-12.7, 5.49, 26.91], [-12.69, 3.65, 28.47], [-7.95, 0.93, 6.86], [-7.95, 2.76, 8.42], [-7.95, 0.93, 9.97], [-9.53, 0.0, 13.01], [-9.53, 1.83, 14.56], [-9.53, 0.0, 16.12], [-9.53, 1.83, 19.21], [-7.94, 0.92, 20.76], [-9.53, 1.83, 22.32], [-7.94, 0.89, 25.34], [-7.94, 2.72, 26.88], [-7.93, 0.9, 28.45], [-9.53, 3.68, 6.86], [-9.54, 0.01, 8.42], [-9.53, 3.68, 9.97], [-11.12, 2.75, 13.01], [-11.12, 4.59, 14.56], [-11.12, 2.75, 16.12], [-11.12, 4.59, 19.21], [-9.53, 3.67, 20.76], [-11.12, 4.59, 22.32], [-9.53, 3.65, 25.34], [-9.52, 5.48, 26.91], [-9.51, 3.64, 28.45], [-4.77, 0.93, 6.86], [-4.77, 2.76, 8.42], [-4.77, 0.93, 9.97], [-6.36, 0.0, 13.01], [-6.36, 1.83, 14.56], [-6.36, 0.0, 16.12], [-6.36, 1.83, 19.21], [-4.77, 0.92, 20.76], [-6.36, 1.83, 22.32], [-4.75, 0.89, 25.34], [-4.76, 2.72, 26.89], [-4.76, 0.9, 28.45], [-6.36, 3.68, 6.86], [-6.36, 0.01, 8.42], [-6.36, 3.68, 9.97], [-7.94, 2.75, 13.01], [-7.94, 4.59, 14.56], [-7.94, 2.75, 16.12], [-7.94, 4.59, 19.21], [-6.36, 3.67, 20.76], [-7.94, 4.59, 22.32], [-6.34, 3.64, 25.33], [-6.35, 5.47, 26.9], [-6.35, 3.63, 28.43], [-1.59, 0.93, 6.86], [-1.59, 2.76, 8.42], [-1.59, 0.93, 9.97], [-3.18, 0.0, 13.01], [-3.18, 1.83, 14.56], [-3.18, 0.0, 16.12], [-3.18, 1.83, 19.21], [-1.59, 0.92, 20.76], [-3.18, 1.83, 22.32], [-1.58, 0.9, 25.35], [-1.58, 2.73, 26.9], [-1.58, 0.91, 28.46], [-3.18, 3.68, 6.86], [-3.18, 0.01, 8.42], [-3.18, 3.68, 9.97], [-4.77, 2.75, 13.01], [-4.77, 4.59, 14.56], [-4.77, 2.75, 16.12], [-4.77, 4.59, 19.21], [-3.18, 3.67, 20.76], [-4.77, 4.59, 22.32], [-3.16, 3.65, 25.34], [-3.17, 5.48, 26.91], [-3.18, 3.64, 28.45], [-14.3, 0.93, 6.86], [-14.3, 2.76, 8.42], [-14.3, 0.93, 9.97], [-0.0, 0.0, 13.01], [-0.0, 1.83, 14.56], [-15.89, 0.0, 16.12], [-0.0, 1.83, 19.21], [-14.3, 0.92, 20.76], [-15.89, 1.83, 22.32], [-14.29, 0.9, 25.35], [-14.29, 2.74, 26.9], [-14.29, 0.92, 28.45], [-0.0, 3.68, 6.86], [-0.0, 0.01, 8.42], [-0.0, 3.68, 9.97], [-1.59, 2.75, 13.01], [-1.59, 4.59, 14.56], [-1.59, 2.75, 16.12], [-1.59, 4.59, 19.21], [-0.0, 3.67, 20.76], [-1.59, 4.59, 22.32], [-15.88, 3.66, 25.35], [-15.88, 5.49, 26.91], [-15.88, 3.65, 28.46], [-10.39, 3.4, 52.95], [-8.35, 2.28, 53.62], [-12.39, 2.32, 53.5], [-6.38, 3.49, 52.91], [-12.39, 1.08, 51.47], [-10.35, 5.23, 51.39], [-6.4, 5.23, 51.35], [-8.33, 1.11, 51.44], [-6.42, 3.82, 49.43], [-12.34, 2.44, 49.43], [-8.38, 2.46, 49.44], [-10.33, 3.84, 49.38], [-8.4, 1.1, 47.5], [-6.39, 5.22, 47.46], [-10.36, 5.23, 47.46], [-12.32, 1.08, 47.42], [-10.38, 3.85, 45.53], [-8.37, 2.47, 45.49], [-12.33, 2.48, 45.5], [-6.35, 3.84, 45.46], [-12.36, 1.1, 43.57], [-10.34, 5.22, 43.53], [-6.36, 5.23, 43.54], [-8.32, 1.08, 43.5], [-6.39, 3.85, 41.61], [-12.32, 2.47, 41.57], [-8.34, 2.48, 41.58], [-10.3, 3.84, 41.53], [-8.36, 1.1, 39.65], [-6.35, 5.22, 39.61], [-10.31, 5.23, 39.61], [-12.27, 1.08, 39.57], [-10.34, 3.85, 37.68], [-8.33, 2.47, 37.64], [-12.29, 2.48, 37.65], [-14.25, 3.84, 37.61], [-12.33, 1.1, 35.72], [-10.32, 5.21, 35.68], [-6.33, 5.22, 35.68], [-8.29, 1.07, 35.67], [-6.38, 3.88, 33.69], [-12.3, 2.49, 33.71], [-8.32, 2.49, 33.76], [-10.26, 3.84, 33.64], [-8.35, 0.77, 32.18], [-14.31, 5.03, 31.5], [-10.28, 5.09, 31.62], [-12.27, 0.68, 32.14], [-2.45, 3.4, 52.95], [-0.41, 2.28, 53.62], [-4.44, 2.32, 53.5], [-14.32, 3.49, 52.91], [-4.44, 1.08, 51.47], [-2.41, 5.23, 51.39], [-14.34, 5.23, 51.35], [-0.38, 1.11, 51.44], [-14.36, 3.82, 49.43], [-4.39, 2.44, 49.43], [-0.43, 2.46, 49.44], [-2.38, 3.84, 49.38], [-0.46, 1.1, 47.5], [-14.33, 5.22, 47.46], [-2.41, 5.23, 47.46], [-4.37, 1.08, 47.42], [-2.44, 3.85, 45.53], [-0.42, 2.47, 45.49], [-4.39, 2.48, 45.5], [-14.29, 3.84, 45.46], [-4.41, 1.1, 43.57], [-2.4, 5.22, 43.53], [-14.31, 5.23, 43.54], [-0.38, 1.08, 43.5], [-14.33, 3.85, 41.61], [-4.37, 2.47, 41.57], [-0.4, 2.48, 41.58], [-2.36, 3.84, 41.53], [-0.42, 1.1, 39.65], [-14.29, 5.22, 39.61], [-2.37, 5.23, 39.61], [-4.33, 1.08, 39.57], [-2.4, 3.85, 37.68], [-0.38, 2.47, 37.64], [-4.35, 2.48, 37.65], [-6.31, 3.84, 37.61], [-4.38, 1.1, 35.72], [-2.37, 5.21, 35.68], [-14.27, 5.21, 35.68], [-0.35, 1.07, 35.67], [-14.32, 3.88, 33.68], [-4.36, 2.49, 33.71], [-0.37, 2.48, 33.76], [-2.32, 3.84, 33.64], [-0.4, 0.76, 32.18], [-6.37, 5.04, 31.52], [-2.33, 5.08, 31.62], [-4.32, 0.68, 32.13]], "relaxed_positions_A": [[-11.12, 0.93, 6.86], [-11.12, 2.76, 8.42], [-11.12, 0.93, 9.97], [-12.71, 0.0, 13.01], [-12.71, 1.83, 14.56], [-12.71, 0.0, 16.12], [-12.71, 1.83, 19.21], [-11.12, 0.92, 20.76], [-12.71, 1.83, 22.32], [-11.11, 0.9, 25.37], [-11.11, 2.74, 26.91], [-11.12, 0.91, 28.47], [-12.71, 3.68, 6.86], [-12.71, 0.01, 8.42], [-12.71, 3.68, 9.97], [-14.3, 2.75, 13.01], [-14.3, 4.59, 14.56], [-14.3, 2.75, 16.12], [-14.3, 4.59, 19.21], [-12.71, 3.67, 20.76], [-14.3, 4.59, 22.32], [-12.7, 3.66, 25.36], [-12.7, 5.49, 26.92], [-12.7, 3.66, 28.47], [-7.95, 0.93, 6.86], [-7.95, 2.76, 8.42], [-7.95, 0.93, 9.97], [-9.53, 0.0, 13.01], [-9.53, 1.83, 14.56], [-9.53, 0.0, 16.12], [-9.53, 1.83, 19.21], [-7.94, 0.92, 20.76], [-9.53, 1.83, 22.32], [-7.94, 0.89, 25.36], [-7.94, 2.73, 26.9], [-7.94, 0.9, 28.47], [-9.53, 3.68, 6.86], [-9.54, 0.01, 8.42], [-9.53, 3.68, 9.97], [-11.12, 2.75, 13.01], [-11.12, 4.59, 14.56], [-11.12, 2.75, 16.12], [-11.12, 4.59, 19.21], [-9.53, 3.67, 20.76], [-11.12, 4.59, 22.32], [-9.53, 3.66, 25.36], [-9.53, 5.48, 26.92], [-9.52, 3.64, 28.46], [-4.77, 0.93, 6.86], [-4.77, 2.76, 8.42], [-4.77, 0.93, 9.97], [-6.36, 0.0, 13.01], [-6.36, 1.83, 14.56], [-6.36, 0.0, 16.12], [-6.36, 1.83, 19.21], [-4.77, 0.92, 20.76], [-6.36, 1.83, 22.32], [-4.76, 0.89, 25.36], [-4.76, 2.73, 26.9], [-4.75, 0.9, 28.47], [-6.36, 3.68, 6.86], [-6.36, 0.01, 8.42], [-6.36, 3.68, 9.97], [-7.94, 2.75, 13.01], [-7.94, 4.59, 14.56], [-7.94, 2.75, 16.12], [-7.94, 4.59, 19.21], [-6.36, 3.67, 20.76], [-7.94, 4.59, 22.32], [-6.35, 3.65, 25.35], [-6.35, 5.48, 26.92], [-6.35, 3.63, 28.45], [-1.59, 0.93, 6.86], [-1.59, 2.76, 8.42], [-1.59, 0.93, 9.97], [-3.18, 0.0, 13.01], [-3.18, 1.83, 14.56], [-3.18, 0.0, 16.12], [-3.18, 1.83, 19.21], [-1.59, 0.92, 20.76], [-3.18, 1.83, 22.32], [-1.58, 0.9, 25.36], [-1.58, 2.74, 26.91], [-1.58, 0.91, 28.47], [-3.18, 3.68, 6.86], [-3.18, 0.01, 8.42], [-3.18, 3.68, 9.97], [-4.77, 2.75, 13.01], [-4.77, 4.59, 14.56], [-4.77, 2.75, 16.12], [-4.77, 4.59, 19.21], [-3.18, 3.67, 20.76], [-4.77, 4.59, 22.32], [-3.17, 3.66, 25.36], [-3.17, 5.48, 26.92], [-3.18, 3.64, 28.47], [-14.3, 0.93, 6.86], [-14.3, 2.76, 8.42], [-14.3, 0.93, 9.97], [0.0, 0.0, 13.01], [0.0, 1.83, 14.56], [-15.89, 0.0, 16.12], [0.0, 1.83, 19.21], [-14.3, 0.92, 20.76], [-15.89, 1.83, 22.32], [-14.29, 0.91, 25.36], [-14.29, 2.75, 26.91], [-14.29, 0.92, 28.46], [-0.0, 3.68, 6.86], [-0.0, 0.01, 8.42], [-0.0, 3.68, 9.97], [-1.59, 2.75, 13.01], [-1.59, 4.59, 14.56], [-1.59, 2.75, 16.12], [-1.59, 4.59, 19.21], [0.0, 3.67, 20.76], [-1.59, 4.59, 22.32], [-15.88, 3.66, 25.36], [-15.88, 5.49, 26.92], [-15.88, 3.66, 28.47], [-10.4, 3.4, 52.96], [-8.35, 2.28, 53.63], [-12.39, 2.32, 53.51], [-6.38, 3.48, 52.92], [-12.39, 1.08, 51.48], [-10.35, 5.23, 51.4], [-6.4, 5.23, 51.36], [-8.33, 1.11, 51.45], [-6.42, 3.82, 49.44], [-12.34, 2.44, 49.44], [-8.38, 2.46, 49.45], [-10.33, 3.84, 49.39], [-8.41, 1.1, 47.51], [-6.39, 5.22, 47.47], [-10.36, 5.23, 47.48], [-12.32, 1.08, 47.44], [-10.38, 3.85, 45.55], [-8.37, 2.47, 45.51], [-12.33, 2.48, 45.51], [-6.35, 3.84, 45.47], [-12.36, 1.1, 43.58], [-10.34, 5.22, 43.54], [-6.36, 5.23, 43.55], [-8.32, 1.08, 43.51], [-6.39, 3.85, 41.62], [-12.32, 2.47, 41.58], [-8.34, 2.48, 41.59], [-10.3, 3.84, 41.55], [-8.37, 1.1, 39.66], [-6.35, 5.22, 39.62], [-10.32, 5.23, 39.62], [-12.28, 1.08, 39.58], [-10.34, 3.85, 37.69], [-8.33, 2.47, 37.65], [-12.29, 2.48, 37.66], [-14.25, 3.84, 37.62], [-12.33, 1.1, 35.74], [-10.32, 5.21, 35.68], [-6.33, 5.22, 35.69], [-8.29, 1.07, 35.69], [-6.38, 3.88, 33.71], [-12.31, 2.49, 33.72], [-8.31, 2.49, 33.77], [-10.26, 3.84, 33.65], [-8.34, 0.77, 32.21], [-14.32, 5.02, 31.52], [-10.27, 5.09, 31.64], [-12.27, 0.66, 32.16], [-2.45, 3.4, 52.96], [-0.41, 2.28, 53.63], [-4.44, 2.32, 53.51], [-14.32, 3.48, 52.92], [-4.45, 1.08, 51.48], [-2.41, 5.23, 51.4], [-14.34, 5.23, 51.36], [-0.39, 1.11, 51.45], [-14.36, 3.82, 49.44], [-4.4, 2.44, 49.44], [-0.43, 2.46, 49.45], [-2.38, 3.84, 49.39], [-0.46, 1.1, 47.51], [-14.34, 5.22, 47.47], [-2.41, 5.23, 47.48], [-4.37, 1.08, 47.44], [-2.44, 3.85, 45.55], [-0.42, 2.47, 45.51], [-4.39, 2.48, 45.51], [-14.29, 3.84, 45.47], [-4.41, 1.1, 43.58], [-2.4, 5.22, 43.54], [-14.31, 5.23, 43.55], [-0.38, 1.08, 43.51], [-14.33, 3.85, 41.62], [-4.38, 2.47, 41.58], [-0.4, 2.48, 41.59], [-2.36, 3.84, 41.55], [-0.42, 1.1, 39.66], [-14.3, 5.22, 39.62], [-2.37, 5.23, 39.62], [-4.33, 1.08, 39.58], [-2.4, 3.85, 37.69], [-0.38, 2.47, 37.65], [-4.35, 2.48, 37.66], [-6.31, 3.84, 37.62], [-4.39, 1.1, 35.74], [-2.37, 5.21, 35.68], [-14.27, 5.22, 35.69], [-0.35, 1.07, 35.68], [-14.32, 3.88, 33.7], [-4.36, 2.49, 33.72], [-0.37, 2.49, 33.77], [-2.32, 3.84, 33.65], [-0.4, 0.76, 32.2], [-6.38, 5.04, 31.54], [-2.33, 5.08, 31.63], [-4.33, 0.66, 32.16]], "largest_force_eV_per_A": 0.039}, "run_times": ["structure search with the learned potential PET-MAD and D3 (216 atoms): 393 s on 16 vCPUs (AMD EPYC).", "r²SCAN+rVV10 potentials and edges of a bulk crystal in our DFT code, 2 runs (3 to 4 atoms): 7 to 9 s each on 16 vCPUs (AMD EPYC, Intel Xeon).", "HSE06 band edges of a bulk crystal in our DFT code, 2 runs (3 to 4 atoms): 6 to 17 s each on 16 vCPUs (AMD EPYC).", "r²SCAN+rVV10 relaxation of a slab in our DFT code, 3 runs (96 to 216 atoms): 151 to 739 s each on 16 vCPUs (Intel Xeon).", "r²SCAN+rVV10 single point of a slab in our DFT code, 3 runs (96 to 216 atoms): 85 to 579 s each on 16 vCPUs (Intel Xeon)."]}